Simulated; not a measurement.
{"formula": "La3RuPt", "space_group": "Pnma", "property": "plasma frequency and Fermi velocity", "method": {"name": "r²SCAN", "program": "The DFT code and BoltzTraP2 26.3.1", "known_error": "In our tests on 28 metals, its plasma frequencies missed the measured ones by 13% in the median and were mostly too high, most of all in the magnets Fe and FeSn, at 1.7 and 2.6 times the measured."}, "notes": ["BoltzTraP2 interpolated the bands from 3276 irreducible k-points. The sums over the Fermi surface are at 300 K, without spin–orbit coupling. The plasma frequency is Drude's, unscreened. All electrons are taken to have one mean free path λ, which isn't calculated. Correlations that make electrons heavier are left out."], "caution": "The crystal's structure or ground state is in some doubt; see the notes after the results.", "structure": {"cell": {"a": 7.701, "b": 4.873, "c": 14.341}, "sites": [["La", "4c", 0.0463, 0.25, 0.1511], ["La", "4c", 0.1873, 0.25, 0.517], ["La", "4c", 0.302, 0.25, 0.8099], ["Ru", "4c", 0.094, 0.25, 0.9405], ["Pt", "4c", 0.4391, 0.25, 0.1448]], "relaxed_in": "r²SCAN", "starting_structure": "a guess, made by putting other elements into another crystal's structure, and relaxing or resizing it with learned potentials"}, "values": {"plasma_frequency_eV": 2.55, "rms_fermi_velocity_1e5_m_per_s": 3.13, "resistivity_times_mean_free_path_1e-16_ohm_m2": 25.3, "lowest_plasma_frequency_eV": 2.15, "highest_plasma_frequency_eV": 3.08, "resistivity_times_mean_free_path_along_best_axis_1e-16_ohm_m2": 17.9, "resistivity_times_mean_free_path_along_worst_axis_1e-16_ohm_m2": 34.0}, "ground_state": {"method": "r²SCAN", "program": "dft", "energy_above_hull_meV_per_atom": 11, "magnetic_order": "none"}, "notes_on_the_results": {"notes": ["The plasma frequency is 3.08 eV along b, 2.34 along c and 2.15 along a, with a root mean square of 2.55. On their own k-mesh, these sums have 0.69 states per eV and atom at the Fermi level.", "The resistivity times λ is 17.9 × 10⁻¹⁶ Ω m² along b, 30.1 along c and 34.0 along a, with a harmonic mean of 25.3.", "The remaining notes are on the crystal's structure and ground state.", "Learned potentials relaxed some other structures of this formula and put them higher, and DFT didn't calculate them, so one may still be lower."]}, "run_times": {"this_property": ["r²SCAN single point with band energies, 16 runs (20 atoms, 120 k-points): from 26 s (bands at 195 k-points) to 3.6 min (bands at 320 k-points) on 16 vCPUs, summing to 25 min.", "BoltzTraP2, band interpolation and Boltzmann transport, 5 runs (20 atoms): from 3 s (11 bands, 36 irreducible k-points) to 12 s (14 bands, 1,215 irreducible k-points) on 4 vCPUs (AMD EPYC), summing to 28 s.", "BoltzTraP2, band interpolation and Boltzmann transport (20 atoms, 14 bands, 3,276 irreducible k-points): 44 s on 32 vCPUs (AMD EPYC).", "Together these used 7.0 vCPU-hours."]}}